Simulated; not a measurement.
{"material": "amorphous Si₉₂Al₈ oxide", "family": "silicate, aluminate and oxynitride glasses", "design": {"Al": 8, "Mg": 0, "Sr": 0, "La": 0, "Y": 0, "Sc": 0, "Ta": 0, "Ti": 0, "nitrogen": 0}, "nominal_atomic_percent": {"Si": 31.08, "Al": 2.7, "O": 66.22}, "method": "One small cell of this glass, which a learned potential quenched from the melt. r²SCAN in the DFT code relaxed the atoms without spin, in a cell whose volume the potential had set, and HSE06 was run on the result. A gap lies between a cell's highest filled and lowest empty levels at Γ, so tail and defect states count. The formation energy is from the elements' crystals and O₂ and N₂ molecules, with no correction. The quench is many orders of magnitude faster than any real melt's, and the glass has no hydrogen or pores, so a deposited film may be denser or lighter. This composition may crystallise or unmix when it is really melted.", "check_against_measurements": "None of these values has been checked against measurements.", "atoms_in_the_cell": {"Al": 2, "O": 53, "Si": 25}, "shows_crystalline_order": false, "formation_energy_ev_per_atom": -2.929, "r2scan_gap_ev": 5.216, "hse06_gap_ev": 6.326, "relaxation": {"converged": true, "steps": 6, "energy_change_ev": -0.068, "largest_force_left_ev_per_angstrom": 0.057}, "structure_from_the_learned_potential": {"cubic_cell_side_angstrom": 10.676, "positions_angstrom": {"Al": [[5.114, 7.229, 1.424], [7.826, 0.294, 2.867]], "O": [[5.168, 1.367, 8.071], [5.156, 0.748, 5.577], [4.695, 9.596, 7.278], [3.523, 3.437, 4.59], [2.433, 9.786, 5.678], [3.539, 6.841, 0.878], [9.331, 10.201, 3.242], [1.501, 5.824, 2.269], [7.359, 0.178, 7.093], [3.174, 4.811, 6.808], [1.327, 10.297, 3.293], [0.978, 6.775, 10.628], [9.427, 1.863, 6.219], [0.13, 8.667, 1.584], [3.93, 9.825, 3.666], [9.532, 4.44, 5.541], [8.499, 4.002, 9.861], [4.001, 3.656, 1.969], [4.072, 2.553, 10.165], [8.881, 1.641, 8.733], [6.25, 6.745, 10.673], [1.097, 0.598, 9.562], [7.477, 6.73, 8.67], [5.578, 6.464, 2.905], [10.648, 0.598, 1.276], [7.792, 2.027, 3.149], [1.802, 5.444, 4.776], [10.58, 8.909, 9.596], [1.959, 7.876, 3.88], [2.026, 9.396, 8.108], [6.643, 2.095, 10.089], [6.564, 10.23, 3.795], [5.573, 8.854, 1.374], [7.599, 6.051, 4.675], [6.024, 4.029, 3.734], [2.082, 2.063, 0.994], [7.187, 9.107, 9.947], [7.389, 0.122, 1.207], [2.447, 4.577, 0.124], [3.226, 7.51, 6.639], [9.005, 7.302, 0.181], [10.123, 10.378, 7.559], [8.695, 4.495, 3.042], [10.244, 6.478, 3.984], [4.865, 6.354, 8.165], [5.132, 0.066, 10.365], [10.304, 3.682, 7.924], [1.17, 3.157, 5.87], [6.904, 3.868, 1.299], [10.624, 2.747, 10.408], [5.117, 5.945, 5.51], [6.015, 4.475, 9.5], [4.882, 1.596, 3.214]], "Si": [[7.043, 3.598, 10.394], [0.621, 10.007, 8.658], [4.524, 3.138, 3.386], [6.066, 5.774, 4.235], [0.788, 1.473, 0.224], [10.283, 3.258, 6.35], [8.891, 0.78, 7.353], [2.4, 4.166, 5.524], [5.677, 0.249, 7.017], [10.54, 7.916, 0.179], [2.165, 6.036, 0.796], [4.082, 6.159, 6.761], [6.318, 9.909, 0.456], [5.138, 0.193, 4.044], [6.066, 6.013, 9.134], [3.154, 3.221, 0.63], [9.598, 3.018, 9.215], [7.648, 7.59, 10.068], [9.069, 5.411, 4.336], [5.199, 1.516, 9.674], [3.146, 9.1, 6.967], [1.194, 6.462, 3.704], [2.412, 9.428, 4.1], [10.661, 10.096, 2.387], [7.465, 3.5, 2.751]]}}, "structure_relaxed_by_dft": {"cubic_cell_side_angstrom": 10.676, "positions_angstrom": {"Al": [[5.098, 7.252, 1.437], [7.825, 0.302, 2.876]], "O": [[5.149, 1.373, 8.062], [5.141, 0.73, 5.58], [4.687, 9.599, 7.298], [3.505, 3.458, 4.59], [2.437, 9.788, 5.681], [3.519, 6.836, 0.908], [9.348, 10.238, 3.225], [1.478, 5.818, 2.288], [7.351, 0.193, 7.099], [3.17, 4.808, 6.817], [1.333, 10.305, 3.283], [0.974, 6.769, 10.636], [9.438, 1.836, 6.227], [0.121, 8.65, 1.609], [3.926, 9.817, 3.662], [9.554, 4.394, 5.488], [8.532, 3.976, 9.878], [3.982, 3.651, 1.972], [4.108, 2.609, 10.151], [8.925, 1.616, 8.749], [6.231, 6.776, 10.666], [1.114, 0.61, 9.498], [7.474, 6.755, 8.674], [5.599, 6.489, 2.918], [0.0, 0.558, 1.215], [7.795, 2.041, 3.182], [1.767, 5.45, 4.803], [10.595, 8.929, 9.628], [1.949, 7.879, 3.89], [2.02, 9.356, 8.104], [6.666, 2.088, 10.042], [6.554, 10.236, 3.786], [5.567, 8.878, 1.385], [7.595, 6.024, 4.726], [6.014, 4.031, 3.718], [2.126, 2.02, 0.955], [7.176, 9.139, 9.956], [7.371, 0.162, 1.216], [2.426, 4.571, 0.142], [3.245, 7.507, 6.632], [9.0, 7.324, 0.173], [10.116, 10.345, 7.553], [8.657, 4.529, 3.019], [10.217, 6.486, 3.986], [4.881, 6.326, 8.163], [5.117, 0.097, 10.378], [10.285, 3.688, 7.907], [1.182, 3.143, 5.899], [6.89, 3.831, 1.285], [0.005, 2.754, 10.394], [5.107, 5.94, 5.504], [6.052, 4.484, 9.495], [4.866, 1.589, 3.223]], "Si": [[7.064, 3.581, 10.38], [0.624, 9.991, 8.646], [4.512, 3.129, 3.392], [6.071, 5.769, 4.232], [0.826, 1.448, 0.183], [10.283, 3.235, 6.347], [8.897, 0.763, 7.366], [2.383, 4.173, 5.536], [5.664, 0.249, 7.02], [10.54, 7.917, 0.195], [2.144, 6.029, 0.82], [4.087, 6.148, 6.764], [6.307, 9.944, 0.466], [5.132, 0.179, 4.046], [6.085, 6.024, 9.142], [3.158, 3.218, 0.625], [9.63, 3.001, 9.213], [7.641, 7.624, 10.06], [9.061, 5.401, 4.329], [5.204, 1.53, 9.664], [3.145, 9.099, 6.964], [1.169, 6.473, 3.72], [2.407, 9.434, 4.102], [10.672, 10.101, 2.375], [7.455, 3.494, 2.751]]}}, "run_times": ["a learned potential's quench at 7 K/ps in LAMMPS, 4 melts to a run, 4 runs (400 to 402 atoms): 4,556 to 4,609 s each on 4 vCPUs (AMD EPYC).", "a learned potential's quench of 6 small cells in LAMMPS (80 atoms): 257 s on 4 vCPUs (AMD EPYC).", "r²SCAN relaxation, 6 runs (80 atoms): 20 to 43 s each on 16 vCPUs (AMD EPYC, Intel Xeon).", "r²SCAN single point, 6 runs (80 atoms): 8 to 25 s each on 16 vCPUs (AMD EPYC, Intel Xeon).", "HSE06 single point, 6 runs (80 atoms): 15 to 28 s each on 16 vCPUs (AMD EPYC)."]}